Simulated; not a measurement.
{"formula": "Cu10Al7", "space_group": "C2/m", "property": "plasma frequency and Fermi velocity", "method": {"name": "r²SCAN", "program": "The DFT code and BoltzTraP2 26.3.1", "known_error": "In our tests on 28 metals, its plasma frequencies missed the measured ones by 13% in the median and were mostly too high, most of all in the magnets Fe and FeSn, at 1.7 and 2.6 times the measured."}, "notes": ["The sums over the Fermi surface are at 300 K, without spin–orbit coupling. The plasma frequency is Drude's, unscreened. All electrons are taken to have one mean free path λ, which isn't calculated. Correlations that make electrons heavier are left out."], "caution": "Some of these results are doubtful; see the notes after them.", "values": {"plasma_frequency_eV": 5.25, "rms_fermi_velocity_1e5_m_per_s": 8.43, "resistivity_times_mean_free_path_1e-16_ohm_m2": 16.2, "lowest_plasma_frequency_eV": 4.26, "highest_plasma_frequency_eV": 5.99, "resistivity_times_mean_free_path_along_best_axis_1e-16_ohm_m2": 12.6, "resistivity_times_mean_free_path_along_worst_axis_1e-16_ohm_m2": 23.6}, "structure": {"cell": {"a": 12.944, "b": 11.011, "c": 6.341, "beta": 91.37}, "sites": [["Cu", "4e", 0.25, 0.25, 0], ["Cu", "4h", 0, 0.119, 0.5], ["Cu", "4i", 0.0571, 0, 0.1737], ["Cu", "4i", 0.3521, 0, 0.391], ["Cu", "8j", 0.0919, 0.3808, 0.9295], ["Cu", "8j", 0.1082, 0.1169, 0.8499], ["Cu", "8j", 0.2031, 0.3848, 0.284], ["Al", "4i", 0.166, 0, 0.4982], ["Al", "4i", 0.24, 0, 0.0647], ["Al", "4i", 0.464, 0, 0.7171], ["Al", "8j", 0.0656, 0.2291, 0.1978], ["Al", "8j", 0.1546, 0.2718, 0.6023]], "relaxed_in": "r²SCAN", "starting_structure": "a guess, made by putting other elements into another crystal's structure, and relaxing or resizing it with learned potentials"}, "ground_state": {"method": "r²SCAN", "program": "dft", "energy_above_hull_meV_per_atom": 4, "magnetic_order": "none"}, "notes_on_the_results": {"notes": ["The plasma frequency is 5.99 eV at 12° from the normal to the ab plane, 5.35 at 12° from a and 4.26 along b, with a root mean square of 5.25. On their own k-mesh, these sums have 0.20 states per eV and atom at the Fermi level.", "The resistivity times λ is 12.6 × 10⁻¹⁶ Ω m² at 17° from the normal to the ab plane, 15.6 at 17° from a and 23.6 along b, with a harmonic mean of 16.2.", "A check of the slopes at some points suggests that the interpolation makes the plasma frequency about 3% too low."]}, "run_times": {"this_property": ["r²SCAN single point with band energies, 85 runs (34 atoms, 90 k-points): from 29 s (bands at 55 k-points) to 6.2 min (bands at 360 k-points) on 16 vCPUs, summing to 2.8 h.", "BoltzTraP2, band interpolation and Boltzmann transport, 5 runs (34 atoms): from 6 s (12 bands, 55 irreducible k-points) to 46 s (13 bands, 2,747 irreducible k-points) on 4 vCPUs (Intel Xeon), summing to 86 s.", "BoltzTraP2, band interpolation and Boltzmann transport, 2 runs (34 atoms, 13 bands): 2.3 min (7,456 irreducible k-points) and 6.5 min (15,489 irreducible k-points) on 32 vCPUs (AMD EPYC).", "Together these used 49 vCPU-hours."]}}